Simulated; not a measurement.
{"formula": "Ba2Ca3Si4", "space_group": "C2/m", "property": "magnetic ground state among collinear orders", "method": {"name": "r²SCAN", "program": "dft", "known_error": "On metals with no moment on V to Ni or in an f shell in our tests, it told rightly whether a magnet has a net moment or is an antiferromagnet in 4 of 7, gave moments to 7 of 18 that have no magnetic order, and made weak magnets' moments several times too large. Its competing phases and elements may have used any of our builds. Put on one zero, their energies agreed within 0.13 meV per atom in nine of ten, but about one magnetic run in fifty ended in another state."}, "notes": ["The moments are spins alone, and a site's is that within a sphere whose radius is about 0.4 of its atom's shortest bond.", "A label such as Ba1 counts that element's sites, in the structure's order.", "The polarisation is averaged over about 0.1 eV."], "caution": "Some of these results are doubtful; see the notes after them.", "structure": {"cell": {"a": 13.281, "b": 4.892, "c": 16.521, "beta": 96.33}, "sites": [["Ba", "4i", 0.0484, 0, 0.3664], ["Ba", "4i", 0.1257, 0, 0.0954], ["Ca", "4i", 0.1319, 0, 0.8581], ["Ca", "4i", 0.2276, 0, 0.5696], ["Ca", "4i", 0.3219, 0, 0.2915], ["Si", "4i", 0.3106, 0, 0.7563], ["Si", "4i", 0.4107, 0, 0.4675], ["Si", "4i", 0.4425, 0, 0.0531], ["Si", "4i", 0.4909, 0, 0.8029]], "relaxed_in": "r²SCAN", "starting_structure": "a guess, made by putting other elements into another crystal's structure, and relaxing or resizing it with learned potentials"}, "values": {"magnetic_order": "ferromagnetic", "kind_of_order_is_decided_in_this_method": false, "net_moment_μB_per_formula_unit": 0.57, "magnetisation_T": 0.025, "site_moments_μB": {"Ba1": 0.07, "Ca2": 0.06, "Ca3": 0.03}, "spin_polarisation_at_fermi_level_percent": 15, "list_of_orders": [{"order": "parallel spins", "energy_meV_per_magnetic_atom": 0}, {"order": "no moments", "energy_meV_per_magnetic_atom": 30}]}, "ground_state": {"method": "r²SCAN", "program": "dft", "energy_above_hull_meV_per_atom": 105}, "notes_on_the_results": {"notes": ["By their coarse meshes of k-points, the list's energies can be several meV off.", "The magnetic order is undecided, since a rougher run with opposed spins, which are slight within the atomic spheres, ended near or below parallel spins and wasn't followed up. The values are for the lowest of the other states. DFT often gives a metal weak moments that the real one lacks, so this one's may not be real.", "No state is clearly lower than this one, of those found from seven collinear starts. The list's distances and energies, per magnetic atom, are from rougher runs with fewer k-points, on the structure relaxed from parallel spins. With the two compared states relaxed and with the full k-points, the best other state lies 24 meV per magnetic atom higher. Most of the moment lies outside the spheres of the atoms that count as magnetic, so these energies aren't couplings between those atoms' spins. One rougher run, whose opposed spins are slight within the atomic spheres, ended 2.3 meV per magnetic atom above parallel spins, and isn't counted among the other states. So parallel spins may lead by less or not at all. The atoms that count as magnetic here are half of the Ba and 1/3 of the Ca."]}}